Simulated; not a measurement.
{"series": "Thermal ALD from Ti(C6H6)2 and Al(CH3)3", "what_changes": "the film or its face", "about": "These values are gathered from the members' own records, and the series may have further members that aren't given here. A pair of members is compared in the methods that have both. The methods disagree on it if two put it in opposite orders, each by more than any stated margin, and it's otherwise too close to tell if one is within that margin. Signs are counted likewise. A percentage is null where the mean size is within the margin. Agreement between methods doesn't show that they're right.", "quantities": [{"quantity": "the lowest temperature at which one dose of the precursor by itself leaves a C atom a nm² in broken ligands, in K", "methods_and_checks": ["Our own mean-field simulations of thermal ALD on one face of the film, every 25 °C from 50 to 650 °C, with rate constants from plane-wave DFT: rev-vdW-DF2's structures and vibrations, and each functional's single points. Doses are 10 Pa of the precursor for 2 s and 100 Pa of each co-reactant for 10 s. optB88-vdW is close kin to rev-vdW-DF2, and RPBE has no dispersion, which can give a molecule a false barrier to landing. The model has only the film's own surface and buries free carbon only where a quantity says so, so it can miss the decomposition that ends a real window. It assumes that by-products never return, so that an uphill cycle can run, that a dose of Si or B limits itself, and that just one layer of a compound film can react in a cycle, and mixes freely. It also assumes that H and a co-reactant's own species don't crowd the precursor's, though in DFT's layers they do. Many windows rest on that, so a note gives rev-vdW-DF2's value with shared crowding where it differs. Each cycle has its own list of steps, whose choice can change a carbon-bearing precursor's growth hundreds of times, and decide whether there is any. A full layer can jam, since a step's products need their whole size in it, which can give a false lack of growth. Growth can be very sensitive to those sizes: making one residue 7% smaller cut one cycle's a hundredfold, and giving fragments that differ only in H their own sizes, in place of one, moved some onsets by over 200 K, in several functionals alike. Growth counts as the film's where it's near its composition, the precursor doesn't go on depositing with its residues, and no one foreign solid stays favoured, with over one atom a nm² of its foreign elements on the face, through all the doses (in unlimited growth, the precursor's) of the last cycle, or of most of the last ones where they swing. One usually is after some dose, so a real film may be impure. Growth doesn't count as self-limited where a longer dose of the precursor, or of a co-reactant with Al or Zn, was found to raise the deposit steeply, to several layers. All four functionals put every checked deposition from a halide, a carbonyl or RuO4 too far uphill, by about half of its enthalpy's mean size, so a lack of growth, or etching, may be false even where they agree. This model missed our pass mark against published processes (70% of each outcome right, and temperatures within 50 K, better than guessing their median and 75% in order). So did an earlier version, whose cases guided its changes. It ran at its own doses, on flat faces, and is fitted to no case, but wasn't built blind to any. Growth counted, self-limited or not, at any temperature that the paper tried, unless one foreign solid stayed favoured. The figures are rev-vdW-DF2's. Its new cases are too few for a pass. Of 6 processes that grew the metal, it grew it in 3, but all of those are just old cases with one more dose. In 6 that grew an oxide or a nitride, it grew no metal, but nothing else either. For 7 precursors, its temperatures of decomposition were a mean 219 K from the published ones (42% of the absolute temperature; +162 K with its sign), or 120 K (23%; +40 K) if their carbon can become graphite, against 85 K for guessing their median. Many of the published ones are only upper bounds, and one is disputed. On the old cases, which are no test of the changes, it grew the metal in 19 of the 24 that did (RPBE in 4, and rev-vdW-DF2 in 2 if every adsorbate crowds every other), and wrongly in 3 of the 11 that didn't. It was off by 78 K (16%; +58 K) in 18 lowest reported temperatures of growth, against 47 K for guessing, and by 267 K (50%; +255 K) in 8 of decomposition, or 126 K (24%; +37 K) with graphite, against 86 K. Temperatures outside 50 to 650 °C count as those ends, and without graphite 9 of the 15 precursors didn't decompose below 650 °C. Most of the processes that grew the metal burn the ligands of Ru, Rh or Ir, and none confirms the model's growth from a chloride, or of a silicide or an aluminide. The model also missed our pass mark on published processes for Co, Cu, Ni, Pt, W and four nitrides, with no silicide or aluminide among them. They were listed beforehand, but the model was then changed after runs on closely related cycles, and a few weren't calculated. In rev-vdW-DF2 it grew the metal in 13 of 15 that did (7 if every adsorbate crowds every other, and 4 in RPBE), though two of those were only a Cu precursor's own decomposition. The count stayed at 13 until more of nitrogen's steps were added, which made it 14, but that came after these results had been seen, so the gain is no test. It grew the metal in just 2 of 12 more that had been set aside as poorer tests. It grew a conducting nitride in 2 of 10 that did, and only from 450 °C. Of 28 that gave an oxide, another nitride or nothing, it wrongly grew the conductor in 11 (4 with that crowding), and nothing in 14. With O₂ or O₃ as the only co-reactant, all 12 processes of Co, Cu, Ni and W really gave oxides, but it gave the metal in 7. It was off by a mean 122 K (23% of the absolute temperature; +89 K with its sign) in 11 lowest reported temperatures of growth, most of all on the nitrides, against 79 K for guessing their median. In 11 temperatures of decomposition, many only bounds and none on Cu or Ni, it was off by 264 K (51%; +264 K), or 135 K (26%; +84 K) with graphite, against 66 K. Those figures count as 650 °C the 2 that didn't grow below that, and the 7 that didn't decompose (1 with graphite)."], "members": [{"member": "Al₃Ti(110)", "note": "None up to 923 K in RPBE. Perhaps lower in rev-vdW-DF2, r²SCAN+rVV10 and optB88-vdW. The precursor's carbon has no sink in the model's main runs, so any that stays shuts the face, and limits the growth by assumption. A lack of deposition by the precursor alone, or a window's upper end, is therefore no sign that it's stable. Only bare C atoms and chains become graphite, so any other fragments can jam the face, and delay that by over 100 K. Near or below the simulated amounts of C*, DFT's layers rebuild the face or react, so their saturation is unsure, and a real face may go on reacting.", "rev-vdW-DF2": 323.0, "r²SCAN+rVV10": 323.0, "optB88-vdW": 323.0}, {"member": "γ-TiAl(110)", "note": "None up to 923 K in RPBE. Perhaps lower in rev-vdW-DF2, r²SCAN+rVV10 and optB88-vdW. The precursor's carbon has no sink in the model's main runs, so any that stays shuts the face, and limits the growth by assumption. A lack of deposition by the precursor alone, or a window's upper end, is therefore no sign that it's stable. In the other limit, if its carbon can also become graphite with no barrier, which may be too easy, the precursor alone first goes on depositing at 325 °C in rev-vdW-DF2. Only bare C atoms and chains become graphite, so any other fragments can jam the face, and delay that by over 100 K. Near or below the simulated amounts of C*, DFT's layers rebuild the face or react, so their saturation is unsure, and a real face may go on reacting.", "rev-vdW-DF2": 323.0, "r²SCAN+rVV10": 323.0, "optB88-vdW": 323.0}], "agreement": {"margin": 25.0, "all methods": {"on_each_member's_sign": {"agree": 2, "disagree": 0}, "on_each_pair's_order": {"agree": 0, "disagree": 0, "too_close_to_tell": 1}}, "r²SCAN+rVV10 against rev-vdW-DF2": {"on_each_member's_sign": {"agree": 2, "disagree": 0}, "on_each_pair's_order": {"agree": 0, "disagree": 0, "too_close_to_tell": 1}, "mean_difference": 0.0, "mean_absolute_difference_as_percent_of_the_mean_size": 0.0, "mean_absolute_difference_in_changes_between_members_as_percent_of_their_mean_size": null}, "optB88-vdW against rev-vdW-DF2": {"on_each_member's_sign": {"agree": 2, "disagree": 0}, "on_each_pair's_order": {"agree": 0, "disagree": 0, "too_close_to_tell": 1}, "mean_difference": 0.0, "mean_absolute_difference_as_percent_of_the_mean_size": 0.0, "mean_absolute_difference_in_changes_between_members_as_percent_of_their_mean_size": null}}}, {"quantity": "the lowest temperature at which the precursor by itself goes on depositing if its carbon can also become graphite with no barrier, in K", "methods_and_checks": ["Our own mean-field simulations of thermal ALD on one face of the film, every 25 °C from 50 to 650 °C, with rate constants from plane-wave DFT: rev-vdW-DF2's structures and vibrations, and each functional's single points. Doses are 10 Pa of the precursor for 2 s and 100 Pa of each co-reactant for 10 s. optB88-vdW is close kin to rev-vdW-DF2, and RPBE has no dispersion, which can give a molecule a false barrier to landing. The model has only the film's own surface and buries free carbon only where a quantity says so, so it can miss the decomposition that ends a real window. It assumes that by-products never return, so that an uphill cycle can run, that a dose of Si or B limits itself, and that just one layer of a compound film can react in a cycle, and mixes freely. It also assumes that H and a co-reactant's own species don't crowd the precursor's, though in DFT's layers they do. Many windows rest on that, so a note gives rev-vdW-DF2's value with shared crowding where it differs. Each cycle has its own list of steps, whose choice can change a carbon-bearing precursor's growth hundreds of times, and decide whether there is any. A full layer can jam, since a step's products need their whole size in it, which can give a false lack of growth. Growth can be very sensitive to those sizes: making one residue 7% smaller cut one cycle's a hundredfold, and giving fragments that differ only in H their own sizes, in place of one, moved some onsets by over 200 K, in several functionals alike. Growth counts as the film's where it's near its composition, the precursor doesn't go on depositing with its residues, and no one foreign solid stays favoured, with over one atom a nm² of its foreign elements on the face, through all the doses (in unlimited growth, the precursor's) of the last cycle, or of most of the last ones where they swing. One usually is after some dose, so a real film may be impure. Growth doesn't count as self-limited where a longer dose of the precursor, or of a co-reactant with Al or Zn, was found to raise the deposit steeply, to several layers. All four functionals put every checked deposition from a halide, a carbonyl or RuO4 too far uphill, by about half of its enthalpy's mean size, so a lack of growth, or etching, may be false even where they agree. This model missed our pass mark against published processes (70% of each outcome right, and temperatures within 50 K, better than guessing their median and 75% in order). So did an earlier version, whose cases guided its changes. It ran at its own doses, on flat faces, and is fitted to no case, but wasn't built blind to any. Growth counted, self-limited or not, at any temperature that the paper tried, unless one foreign solid stayed favoured. The figures are rev-vdW-DF2's. Its new cases are too few for a pass. Of 6 processes that grew the metal, it grew it in 3, but all of those are just old cases with one more dose. In 6 that grew an oxide or a nitride, it grew no metal, but nothing else either. For 7 precursors, its temperatures of decomposition were a mean 219 K from the published ones (42% of the absolute temperature; +162 K with its sign), or 120 K (23%; +40 K) if their carbon can become graphite, against 85 K for guessing their median. Many of the published ones are only upper bounds, and one is disputed. On the old cases, which are no test of the changes, it grew the metal in 19 of the 24 that did (RPBE in 4, and rev-vdW-DF2 in 2 if every adsorbate crowds every other), and wrongly in 3 of the 11 that didn't. It was off by 78 K (16%; +58 K) in 18 lowest reported temperatures of growth, against 47 K for guessing, and by 267 K (50%; +255 K) in 8 of decomposition, or 126 K (24%; +37 K) with graphite, against 86 K. Temperatures outside 50 to 650 °C count as those ends, and without graphite 9 of the 15 precursors didn't decompose below 650 °C. Most of the processes that grew the metal burn the ligands of Ru, Rh or Ir, and none confirms the model's growth from a chloride, or of a silicide or an aluminide. The model also missed our pass mark on published processes for Co, Cu, Ni, Pt, W and four nitrides, with no silicide or aluminide among them. They were listed beforehand, but the model was then changed after runs on closely related cycles, and a few weren't calculated. In rev-vdW-DF2 it grew the metal in 13 of 15 that did (7 if every adsorbate crowds every other, and 4 in RPBE), though two of those were only a Cu precursor's own decomposition. The count stayed at 13 until more of nitrogen's steps were added, which made it 14, but that came after these results had been seen, so the gain is no test. It grew the metal in just 2 of 12 more that had been set aside as poorer tests. It grew a conducting nitride in 2 of 10 that did, and only from 450 °C. Of 28 that gave an oxide, another nitride or nothing, it wrongly grew the conductor in 11 (4 with that crowding), and nothing in 14. With O₂ or O₃ as the only co-reactant, all 12 processes of Co, Cu, Ni and W really gave oxides, but it gave the metal in 7. It was off by a mean 122 K (23% of the absolute temperature; +89 K with its sign) in 11 lowest reported temperatures of growth, most of all on the nitrides, against 79 K for guessing their median. In 11 temperatures of decomposition, many only bounds and none on Cu or Ni, it was off by 264 K (51%; +264 K), or 135 K (26%; +84 K) with graphite, against 66 K. Those figures count as 650 °C the 2 that didn't grow below that, and the 7 that didn't decompose (1 with graphite)."], "members": [{"member": "Al₃Ti(110)", "note": "No temperature can be given in RPBE. The precursor's carbon has no sink in the model's main runs, so any that stays shuts the face, and limits the growth by assumption. A lack of deposition by the precursor alone, or a window's upper end, is therefore no sign that it's stable. Only bare C atoms and chains become graphite, so any other fragments can jam the face, and delay that by over 100 K. Near or below the simulated amounts of C*, DFT's layers rebuild the face or react, so their saturation is unsure, and a real face may go on reacting."}, {"member": "γ-TiAl(110)", "note": "No temperature can be given in RPBE. The precursor's carbon has no sink in the model's main runs, so any that stays shuts the face, and limits the growth by assumption. A lack of deposition by the precursor alone, or a window's upper end, is therefore no sign that it's stable. In the other limit, if its carbon can also become graphite with no barrier, which may be too easy, the precursor alone first goes on depositing at 325 °C in rev-vdW-DF2. Only bare C atoms and chains become graphite, so any other fragments can jam the face, and delay that by over 100 K. Near or below the simulated amounts of C*, DFT's layers rebuild the face or react, so their saturation is unsure, and a real face may go on reacting.", "rev-vdW-DF2": 598.0, "optB88-vdW": 598.0}]}, {"quantity": "the width of the film's window of self-limited growth up to 400 °C, in K (25 for each temperature in it)", "methods_and_checks": ["Our own mean-field simulations of thermal ALD on one face of the film, every 25 °C from 50 to 650 °C, with rate constants from plane-wave DFT: rev-vdW-DF2's structures and vibrations, and each functional's single points. Doses are 10 Pa of the precursor for 2 s and 100 Pa of each co-reactant for 10 s. optB88-vdW is close kin to rev-vdW-DF2, and RPBE has no dispersion, which can give a molecule a false barrier to landing. The model has only the film's own surface and buries free carbon only where a quantity says so, so it can miss the decomposition that ends a real window. It assumes that by-products never return, so that an uphill cycle can run, that a dose of Si or B limits itself, and that just one layer of a compound film can react in a cycle, and mixes freely. It also assumes that H and a co-reactant's own species don't crowd the precursor's, though in DFT's layers they do. Many windows rest on that, so a note gives rev-vdW-DF2's value with shared crowding where it differs. Each cycle has its own list of steps, whose choice can change a carbon-bearing precursor's growth hundreds of times, and decide whether there is any. A full layer can jam, since a step's products need their whole size in it, which can give a false lack of growth. Growth can be very sensitive to those sizes: making one residue 7% smaller cut one cycle's a hundredfold, and giving fragments that differ only in H their own sizes, in place of one, moved some onsets by over 200 K, in several functionals alike. Growth counts as the film's where it's near its composition, the precursor doesn't go on depositing with its residues, and no one foreign solid stays favoured, with over one atom a nm² of its foreign elements on the face, through all the doses (in unlimited growth, the precursor's) of the last cycle, or of most of the last ones where they swing. One usually is after some dose, so a real film may be impure. Growth doesn't count as self-limited where a longer dose of the precursor, or of a co-reactant with Al or Zn, was found to raise the deposit steeply, to several layers. All four functionals put every checked deposition from a halide, a carbonyl or RuO4 too far uphill, by about half of its enthalpy's mean size, so a lack of growth, or etching, may be false even where they agree. This model missed our pass mark against published processes (70% of each outcome right, and temperatures within 50 K, better than guessing their median and 75% in order). So did an earlier version, whose cases guided its changes. It ran at its own doses, on flat faces, and is fitted to no case, but wasn't built blind to any. Growth counted, self-limited or not, at any temperature that the paper tried, unless one foreign solid stayed favoured. The figures are rev-vdW-DF2's. Its new cases are too few for a pass. Of 6 processes that grew the metal, it grew it in 3, but all of those are just old cases with one more dose. In 6 that grew an oxide or a nitride, it grew no metal, but nothing else either. For 7 precursors, its temperatures of decomposition were a mean 219 K from the published ones (42% of the absolute temperature; +162 K with its sign), or 120 K (23%; +40 K) if their carbon can become graphite, against 85 K for guessing their median. Many of the published ones are only upper bounds, and one is disputed. On the old cases, which are no test of the changes, it grew the metal in 19 of the 24 that did (RPBE in 4, and rev-vdW-DF2 in 2 if every adsorbate crowds every other), and wrongly in 3 of the 11 that didn't. It was off by 78 K (16%; +58 K) in 18 lowest reported temperatures of growth, against 47 K for guessing, and by 267 K (50%; +255 K) in 8 of decomposition, or 126 K (24%; +37 K) with graphite, against 86 K. Temperatures outside 50 to 650 °C count as those ends, and without graphite 9 of the 15 precursors didn't decompose below 650 °C. Most of the processes that grew the metal burn the ligands of Ru, Rh or Ir, and none confirms the model's growth from a chloride, or of a silicide or an aluminide. The model also missed our pass mark on published processes for Co, Cu, Ni, Pt, W and four nitrides, with no silicide or aluminide among them. They were listed beforehand, but the model was then changed after runs on closely related cycles, and a few weren't calculated. In rev-vdW-DF2 it grew the metal in 13 of 15 that did (7 if every adsorbate crowds every other, and 4 in RPBE), though two of those were only a Cu precursor's own decomposition. The count stayed at 13 until more of nitrogen's steps were added, which made it 14, but that came after these results had been seen, so the gain is no test. It grew the metal in just 2 of 12 more that had been set aside as poorer tests. It grew a conducting nitride in 2 of 10 that did, and only from 450 °C. Of 28 that gave an oxide, another nitride or nothing, it wrongly grew the conductor in 11 (4 with that crowding), and nothing in 14. With O₂ or O₃ as the only co-reactant, all 12 processes of Co, Cu, Ni and W really gave oxides, but it gave the metal in 7. It was off by a mean 122 K (23% of the absolute temperature; +89 K with its sign) in 11 lowest reported temperatures of growth, most of all on the nitrides, against 79 K for guessing their median. In 11 temperatures of decomposition, many only bounds and none on Cu or Ni, it was off by 264 K (51%; +264 K), or 135 K (26%; +84 K) with graphite, against 66 K. Those figures count as 650 °C the 2 that didn't grow below that, and the 7 that didn't decompose (1 with graphite)."], "members": [{"member": "Al₃Ti(110)", "note": "The precursor's carbon has no sink in the model's main runs, so any that stays shuts the face, and limits the growth by assumption. A lack of deposition by the precursor alone, or a window's upper end, is therefore no sign that it's stable. Only bare C atoms and chains become graphite, so any other fragments can jam the face, and delay that by over 100 K. Near or below the simulated amounts of C*, DFT's layers rebuild the face or react, so their saturation is unsure, and a real face may go on reacting.", "rev-vdW-DF2": 0.0, "r²SCAN+rVV10": 0.0, "optB88-vdW": 0.0, "RPBE": 0.0}, {"member": "γ-TiAl(110)", "note": "The precursor's carbon has no sink in the model's main runs, so any that stays shuts the face, and limits the growth by assumption. A lack of deposition by the precursor alone, or a window's upper end, is therefore no sign that it's stable. In the other limit, if its carbon can also become graphite with no barrier, which may be too easy, the precursor alone first goes on depositing at 325 °C in rev-vdW-DF2. Only bare C atoms and chains become graphite, so any other fragments can jam the face, and delay that by over 100 K. Near or below the simulated amounts of C*, DFT's layers rebuild the face or react, so their saturation is unsure, and a real face may go on reacting.", "rev-vdW-DF2": 0.0, "r²SCAN+rVV10": 0.0, "optB88-vdW": 0.0, "RPBE": 0.0}], "agreement": {"margin": 25.0, "all methods but RPBE": {"on_each_member's_sign": {"agree": 0, "disagree": 0, "too_close_to_tell": 2}, "on_each_pair's_order": {"agree": 0, "disagree": 0, "too_close_to_tell": 1}}, "all methods": {"on_each_member's_sign": {"agree": 0, "disagree": 0, "too_close_to_tell": 2}, "on_each_pair's_order": {"agree": 0, "disagree": 0, "too_close_to_tell": 1}}, "r²SCAN+rVV10 against rev-vdW-DF2": {"on_each_member's_sign": {"agree": 0, "disagree": 0, "too_close_to_tell": 2}, "on_each_pair's_order": {"agree": 0, "disagree": 0, "too_close_to_tell": 1}, "mean_difference": 0.0, "mean_absolute_difference_as_percent_of_the_mean_size": null, "mean_absolute_difference_in_changes_between_members_as_percent_of_their_mean_size": null}, "optB88-vdW against rev-vdW-DF2": {"on_each_member's_sign": {"agree": 0, "disagree": 0, "too_close_to_tell": 2}, "on_each_pair's_order": {"agree": 0, "disagree": 0, "too_close_to_tell": 1}, "mean_difference": 0.0, "mean_absolute_difference_as_percent_of_the_mean_size": null, "mean_absolute_difference_in_changes_between_members_as_percent_of_their_mean_size": null}, "RPBE against rev-vdW-DF2": {"on_each_member's_sign": {"agree": 0, "disagree": 0, "too_close_to_tell": 2}, "on_each_pair's_order": {"agree": 0, "disagree": 0, "too_close_to_tell": 1}, "mean_difference": 0.0, "mean_absolute_difference_as_percent_of_the_mean_size": null, "mean_absolute_difference_in_changes_between_members_as_percent_of_their_mean_size": null}}}]}